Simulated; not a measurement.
{"formula": "CeScS3", "space_group": "Cmcm", "property": "band gap", "method": {"name": "HSE06, without phonons or spin–orbit coupling", "program": "dft", "known_error": "We have no test on such magnets, and in our tests on 44 magnetic insulators of 3d metals HSE06 missed the measured gap by 0.7 eV on average."}, "notes": ["The least direct gap is taken within one spin.", "Coordinates of k are in the reciprocal axes of the conventional cell.", "The remaining notes are on the crystal's structure and ground state.", "r²SCAN leaves the 4f electron of trivalent Ce at the Fermi level, which can make an insulator a metal. A partly filled 4f shell has several states in r²SCAN, and a calculation can end in one that is up to 0.1 eV per atom above the lowest.", "r²SCAN can give a metal moments that are too large, or that the real one lacks, and can choose the wrong order."], "caution": "The crystal's structure or ground state is in some doubt; see the notes after the results.", "values": {"band_gap_eV": 1.14, "gap_type": "indirect", "valence_top_at": "Γ", "conduction_bottom_at": "zone-boundary point k = (0, 1, 0)", "least_direct_gap_eV": 1.71, "least_direct_gap_at": "zone-boundary point k = (0, 1, 0)"}, "structure": {"cell": {"a": 3.828, "b": 12.257, "c": 9.312}, "sites": [["Ce", "4c", 0, 0.2541, 0.25], ["Sc", "4a", 0, 0, 0], ["S", "4c", 0, 0.9225, 0.25], ["S", "8f", 0, 0.3616, 0.5589]], "relaxed_in": "r²SCAN", "starting_structure": "a guess, made by putting other elements into another crystal's structure, and relaxing or resizing it with learned potentials"}, "ground_state": {"method": "r²SCAN", "program": "dft", "energy_above_hull_meV_per_atom": 0, "band_gap_eV": 0.0, "magnetic_order": "ferromagnetic", "kind_of_order_is_decided_in_this_method": false}, "notes_on_the_results": {"notes": ["Both edges belong to the majority spin.", "The structure was relaxed as a metal's, since r²SCAN leaves it no gap.", "The remaining notes are on the crystal's structure and ground state.", "The magnetic order is undecided, since the lowest states are too close to rank with confidence.", "The ground state's bands, in r²SCAN, touch or overlap only slightly, and that functional can close a real gap."]}, "run_times": {"this_property": ["HSE06 single point with band energies (10 atoms, 84 k-points, bands at 11 k-points, spin-polarised): 29 min on 16 vCPUs (Intel Xeon)."]}}